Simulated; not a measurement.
{"series": "Local modes of v_Al–H_i in wurtzite AlN, by charge", "what_changes": "the charge", "about": "These values are gathered from the members' own records, and the series may have further members that aren't given here. A pair of members is compared in the methods that have both. The methods disagree on it if two put it in opposite orders, each by more than any stated margin, and it's otherwise too close to tell if one is within that margin. Signs are counted likewise. A percentage is null where the mean size is within the margin. Agreement between methods doesn't show that they're right.", "quantities": [{"quantity": "the harmonic wavenumber of the highest local vibrational mode of the defect's light atoms and their neighbours, in cm⁻¹", "methods_and_checks": ["Plane-wave PAW DFT in VASP, by finite displacements, in cells of 64 to 224 sites. Each method relaxes the defect itself, on one fixed lattice. A mode counts as local only outside the host's phonon bands, so a defect with none may still vibrate faster than one whose mode lies in a gap between them. Another method's value is for the mode that is highest in r²SCAN, though it may not be that method's own highest. It's r²SCAN's value times their ratio, which may be from a smaller cell or fewer k-points. A small v is a vacancy. For modes of H, r²SCAN passed a check against 43 measured lines, mostly stretches, in Si, Ge, III–V and II–VI compounds and oxides. Taking the anharmonic fundamental where one is given, it was 3.3% off on average and 12% at worst, and its changes between defects in one host were 15% off, with the right sign in all 61 that were over 3%. Ten of those stretches have only a harmonic value, which was 5% too high on average. With the same anharmonic shifts, HSE06 was about 4% off (mostly too high), PBEsol 6% (mostly too low) and RPBE 3%."], "members": [{"member": "-2", "note": "In r²SCAN it lies 259% above the host's phonon bands. The light atom with the largest share is H (94%), which is nearest to N at 1.03 Å.", "r²SCAN": 3226.0, "HSE06": 3273.0, "PBEsol": 3077.0, "RPBE": 3173.0}, {"member": "-1", "note": "In r²SCAN it lies 264% above the host's phonon bands. The light atom with the largest share is H (94%), which is nearest to N at 1.03 Å.", "r²SCAN": 3272.0, "HSE06": 3311.0}, {"member": "0", "note": "In r²SCAN it lies 272% above the host's phonon bands. The light atom with the largest share is H (94%), which is nearest to N at 1.03 Å. Its spin is undecided.", "r²SCAN": 3344.0, "HSE06": 3364.0, "PBEsol": 3222.0, "RPBE": 3306.0}], "agreement": {"margin": 10.0, "all methods": {"on_each_member's_sign": {"agree": 3, "disagree": 0}, "on_each_pair's_order": {"agree": 3, "disagree": 0}}, "HSE06 against r²SCAN": {"on_each_member's_sign": {"agree": 3, "disagree": 0}, "on_each_pair's_order": {"agree": 3, "disagree": 0}, "mean_difference": 35.3, "mean_absolute_difference_as_percent_of_the_mean_size": 1.1, "mean_absolute_difference_in_changes_between_members_as_percent_of_their_mean_size": 22.9}, "PBEsol against r²SCAN": {"on_each_member's_sign": {"agree": 2, "disagree": 0}, "on_each_pair's_order": {"agree": 1, "disagree": 0}, "mean_difference": -136.0, "mean_absolute_difference_as_percent_of_the_mean_size": 4.1, "mean_absolute_difference_in_changes_between_members_as_percent_of_their_mean_size": 22.9}, "RPBE against r²SCAN": {"on_each_member's_sign": {"agree": 2, "disagree": 0}, "on_each_pair's_order": {"agree": 1, "disagree": 0}, "mean_difference": -45.5, "mean_absolute_difference_as_percent_of_the_mean_size": 1.4, "mean_absolute_difference_in_changes_between_members_as_percent_of_their_mean_size": 12.7}}}]}